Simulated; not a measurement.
{"material": "P-4m2 InGaSb₂(100) [zincblende (110)] on P4₂/mnm NiF₂(100)", "family": "junctions of semiconductors and insulators", "design": {"substrate": "NiF2", "film": "InGaSb2", "fit": 1}, "method": "One abrupt interface between two stoichiometric slabs in vacuum, at 0 K, with the film strained to the substrate. Indices are on the axes of each space group's standard setting. Each crystal was relaxed beforehand in r²SCAN+rVV10 in VASP. The learned potential PET-MAD ranked its faces and endings, and with D3 chose the arrangement, and but for magnetic metals and some other magnets set the film's thinning and inner displacements and each slab's far face, which DFT holds as they are. r²SCAN+rVV10 in our DFT code (PAW, 480 eV, dipole correction) relaxed up to 6 Å on each side of the interface, and the same atoms of each slab alone, for up to three pairs of endings. The values are those of the pair with the highest work of separation less the cost of its two cuts, which is the potential's less what the bare slabs gain in DFT. Band edges are those of the unstrained bulk crystals in HSE06, plus any spin–orbit shift from r²SCAN in VASP, lined up by the atoms' potentials in each slab's middle, and followed to the interface along any field there.", "check_against_measurements": {"summary": "The valence offsets were compared with published measurements on 103 pairs, whatever face was measured, and the conduction offsets on 40, many of them derived from measured gaps. They were 0.91 and 0.93 eV off (root mean square). Half of the valence offsets were within 0.38 eV, but 19 missed by over 1 eV, and the worst by 3.9 eV. Sorted afterwards, those with a face that is said to be made neutral by a partly filled plane, or with a warning of a field, did no better than predicting no change, and those with a gap of over 6 eV were about 1.2 eV off. The work and the dipole are unchecked. About a fifth of the library was added after this comparison: most of its magnets, ordered alloys and semimetals, every crystal of over 24 atoms, and those with Pr, Nd or a noble gas.", "properties": {"valence offset": {"bar": "missed, with a mean error in a change of 0.92 eV, against a bar of 0.35 and 1.76 for predicting no change", "least_change_taken_as_resolved": "0.95 eV"}, "conduction offset": {"bar": "missed, with a mean error in a change of 0.70 eV, against a bar of 0.35 and 1.42 for predicting no change", "least_change_taken_as_resolved": "0.95 eV"}}}, "warnings": ["HSE06 can miss a magnet's gap by over 1 eV. It makes those of iron(III)'s and chromium(III)'s oxides too wide, and those of manganese(II)'s compounds too narrow.", "Under this face, InGaSb₂'s ordered cell has planes with unlike shares of In and Ga, where a random alloy's are alike. So its bare levels and the values belong to this ordering and ending, and needn't be the alloy's.", "InGaSb₂ is a small ordered cell, which stands for a crystal whose mixed atoms are usually disordered. Its gap and band edges may differ from a random one's by a few tenths of an eV.", "Nothing tests how far the two crystals would react in time, or whether this interface could be grown. Other faces, endings or oxygen contents can give very different values."], "caution": "Some of these results are doubtful; see the notes after them.", "substrate": {"formula": "NiF2", "space_group": "P4_2/mnm", "lattice_lengths_A": [4.618, 4.618, 3.058], "face": "(100)", "cells_in_the_ending": 1, "outer_planes_before_relaxing": "F, Ni at 0.9 Å, F at 1.8 Å, F at 2.3 Å", "on_the_relaxed_bare_face": "each element's outermost atom lies at a depth of 0.0 Å for F and 0.9 Å for Ni", "space_group_note": "The group is that without the spins. The cell was relaxed in a magnetic order of lower symmetry.", "hse06_gap_eV": 5.99, "r2scan_rvv10_gap_without_spin_orbit_coupling_eV": 3.04, "spin_orbit_coupling_included": false, "bare_ionisation_energy_eV": 9.45, "bare_electron_affinity_eV": 3.46}, "film": {"formula": "InGaSb2", "space_group": "P-4m2", "lattice_lengths_A": [4.445, 4.445, 6.388], "face": "(100)", "cells_in_the_ending": 1, "outer_planes_before_relaxing": "GaSb, InSb at 2.2 Å", "on_the_relaxed_bare_face": "each element's outermost atom lies at a depth of 0.0 Å for Sb, 0.9 Å for Ga and 2.5 Å for In", "note": "The lattice lengths are the unstrained crystal's, and the bare levels the strained film's.", "hse06_gap_eV": 0.11, "r2scan_rvv10_gap_without_spin_orbit_coupling_eV": 0.06, "spin_orbit_coupling_included": true, "bare_ionisation_energy_eV": 4.59, "bare_electron_affinity_eV": 4.48}, "fit": "1 cell of InGaSb₂(100) on 2 of NiF₂(100), with [010] along [010], in 28.2 Å² and 68 atoms; the film is strained by +3.9% and −4.3% in the plane and +0.9% along its normal", "values": {"valence_offset_eV": 3.88, "conduction_offset_eV": -2.0, "work_of_separation_J_per_m2": 0.71, "shortest_distance_across_A": 2.09, "interface_dipole_eV": -0.99, "alignment": "straddling (type I), with the lower conduction edge in InGaSb₂ and the higher valence edge in InGaSb₂"}, "standard_errors": {"work_of_separation_J_per_m2": 0.03, "valence_offset_eV": 0.01, "conduction_offset_eV": 0.01, "interface_dipole_eV": 0.08, "shortest_distance_across_A": 0.1}, "definitions": {"valence_offset_eV": "The film's valence edge less the substrate's.", "conduction_offset_eV": "The film's conduction edge less the substrate's.", "work_of_separation_J_per_m2": "The energy to part the interface into two relaxed slabs, with the film still strained.", "shortest_distance_across_A": "The shortest distance between an atom of the substrate and one of the film.", "interface_dipole_eV": "How far joining raises the film's levels against the substrate's, from where a common vacuum level puts them.", "standard_errors": "Rough allowances for tied endings, a field in a slab, charge in r²SCAN's bands or a semimetal's gap on the k-mesh. They aren't statistical, and leave out the method's own error."}, "search": ["the learned potential PET-MAD, with D3's dispersion, relaxed 32 placings of 2 pairs of endings, and has a work of separation of 0.37 J/m² for this one", "NiF₂ ends, before relaxing and in one cell of its face, in F, Ni at 0.9 Å, F at 1.8 Å, F at 2.3 Å", "InGaSb₂ ends, before relaxing and in one cell of its face, in GaSb, InSb at 2.2 Å", "InGaSb₂'s indices are on its ordered cell's axes, and its (100) is the (110) face of its parent zincblende", "the potential has no spin, and was given Mg in place of Ni"], "other_endings": ["in the same DFT with InGaSb₂ ending in InSb, GaSb at 2.2 Å, which ranks 0.05 J/m² behind: valence offset +3.90 eV, conduction offset −1.98 eV, dipole −1.14 eV and work of separation 0.66 J/m², with a bare ionisation energy of 4.42 eV for InGaSb₂ and In–F nearest across (its joined cell's furthest atom, of In, moved 0.48 Å)", "another pair of endings ties with the first, in this ranking or in the potential's alone, so its values could have come first"], "bonding": "shortest distance across 2.09 Å (Ga–F, the film's atom first); contacts within 1.17 times their covalent radii and 0.7 Å of both atoms' shortest: Ga–F 3.5 per nm² at 2.09 Å, Sb–Ni 3.5 per nm² at 2.73 Å", "magnetism": ["bulk NiF₂ is antiferromagnetic, with 1.7 µB on Ni, which came lowest from 7 collinear starts in VASP's r²SCAN before it was relaxed, by 14 meV for each magnetic atom; longer and non-collinear orders weren't tried, and the real crystal's may differ", "in our DFT code's spheres, which differ from VASP's, its magnetic atoms nearest the interface have 1.6 µB on Ni, against 1.7 µB on Ni at the bare face; inside the slab they have 1.7 µB on Ni", "NiF₂'s cells are counted as magnetic ones, and its slab's moments needn't cancel", "with spins started as in the bulk, the joined cell has 0.0 µB, and its parts 0.0"], "moments_of_the_structures_atoms_bohr_magnetons": [-0.09, -1.67, -0.02, 0.02, 1.69, 0.04, -0.04, -1.7, -0.04, 0.04, 1.7, 0.04, -0.04, -1.7, -0.04, 0.04, 1.7, 0.04, -0.03, -1.7, -0.02, 0.04, 1.65, 0.09, -0.09, -1.67, -0.02, 0.02, 1.69, 0.04, -0.04, -1.7, -0.04, 0.04, 1.7, 0.04, -0.04, -1.7, -0.04, 0.03, 1.7, 0.04, -0.04, -1.7, -0.05, 0.02, 1.6, 0.06, 0.0, 0.0, 0.0, 0.0, 0.0, 0.0, -0.0, 0.0, 0.0, 0.0, -0.0, 0.0, 0.0, 0.0, 0.0, 0.01, 0.01, 0.0, 0.0, 0.05], "structure": {"cell_A": [[0.0, 4.618, 0.0], [-6.116, 0.0, 0.0], [0.0, 0.0, 53.76]], "symbols": "F Ni F F Ni F F Ni F F Ni F F Ni F F Ni F F Ni F F Ni F F Ni F F Ni F F Ni F F Ni F F Ni F F Ni F F Ni F F Ni F In Sb Ga Sb In Sb Ga Sb In Sb Ga Sb In Sb Ga Sb In Sb Ga Sb", "substrate_atoms": 48, "positions_from_the_learned_potential_A": [[-3.06, 1.66, 6.71], [-1.53, 2.25, 7.69], [-3.06, 3.32, 8.54], [-1.53, 0.94, 9.13], [-3.06, 0.0, 10.01], [-1.53, 3.7, 10.89], [-3.06, 1.39, 11.4], [-1.53, 2.31, 12.3], [-3.06, 3.22, 13.21], [-1.53, 0.91, 13.69], [-3.06, 4.62, 14.61], [-1.53, 3.71, 15.52], [-3.06, 1.4, 16.0], [-1.53, 2.31, 16.91], [-3.06, 3.22, 17.83], [-1.53, 0.91, 18.31], [-3.06, 0.0, 19.22], [-1.52, 3.71, 20.14], [-3.05, 1.38, 20.64], [-1.52, 2.32, 21.51], [-3.08, 3.23, 22.37], [-1.54, 0.99, 22.95], [-3.03, 4.56, 23.75], [-1.57, 3.8, 24.68], [-0.0, 1.66, 6.71], [-4.59, 2.25, 7.69], [-0.0, 3.32, 8.54], [-4.59, 0.94, 9.13], [-0.0, 0.0, 10.01], [-4.59, 3.7, 10.89], [-6.12, 1.39, 11.4], [-4.59, 2.31, 12.3], [0.0, 3.22, 13.21], [-4.59, 0.91, 13.69], [0.0, 4.62, 14.61], [-4.59, 3.71, 15.52], [0.0, 1.4, 16.0], [-4.59, 2.31, 16.91], [0.0, 3.22, 17.83], [-4.59, 0.91, 18.31], [0.0, 0.0, 19.22], [-4.59, 3.7, 20.13], [-6.12, 1.38, 20.64], [-4.59, 2.3, 21.5], [-6.09, 3.25, 22.43], [-4.57, 0.98, 23.01], [-0.02, 4.62, 23.85], [-4.5, 3.92, 24.88], [-2.2, 1.48, 46.34], [-3.61, 3.78, 47.05], [-4.76, 3.79, 44.64], [-0.05, 1.48, 44.58], [-1.76, 1.48, 42.34], [-3.36, 3.79, 42.34], [-4.8, 3.79, 40.1], [-0.09, 1.48, 40.1], [-1.76, 1.48, 37.86], [-3.36, 3.79, 37.85], [-4.8, 3.79, 35.61], [-0.09, 1.48, 35.62], [-1.76, 1.48, 33.38], [-3.36, 3.79, 33.37], [-4.81, 3.79, 31.14], [-0.11, 1.48, 31.11], [-1.74, 1.46, 28.81], [-3.33, 3.77, 28.95], [-5.15, 3.85, 27.02], [-0.27, 1.54, 26.46]], "relaxed_positions_A": [[-3.06, 1.66, 6.71], [-1.53, 2.25, 7.69], [-3.06, 3.32, 8.54], [-1.53, 0.94, 9.13], [-3.06, 0.0, 10.01], [-1.53, 3.7, 10.89], [-3.06, 1.39, 11.4], [-1.53, 2.31, 12.3], [-3.06, 3.22, 13.21], [-1.53, 0.91, 13.69], [-3.06, 4.62, 14.61], [-1.53, 3.71, 15.52], [-3.06, 1.4, 16.0], [-1.53, 2.31, 16.91], [-3.06, 3.22, 17.83], [-1.53, 0.91, 18.31], [-3.06, 0.0, 19.22], [-1.53, 3.7, 20.12], [-3.06, 1.39, 20.66], [-1.52, 2.34, 21.55], [-3.08, 3.27, 22.41], [-1.54, 0.99, 22.98], [-3.03, 4.62, 23.82], [-1.59, 3.72, 24.7], [-0.0, 1.66, 6.71], [-4.59, 2.25, 7.69], [-0.0, 3.32, 8.54], [-4.59, 0.94, 9.13], [-0.0, 0.0, 10.01], [-4.59, 3.7, 10.89], [-6.12, 1.39, 11.4], [-4.59, 2.31, 12.3], [0.0, 3.22, 13.21], [-4.59, 0.91, 13.69], [0.0, 4.62, 14.61], [-4.59, 3.71, 15.52], [0.0, 1.4, 16.0], [-4.59, 2.31, 16.91], [0.0, 3.22, 17.83], [-4.59, 0.91, 18.31], [0.0, 0.0, 19.22], [-4.59, 3.69, 20.13], [-6.12, 1.39, 20.66], [-4.6, 2.32, 21.57], [-6.1, 3.29, 22.46], [-4.58, 1.0, 23.08], [-0.05, 4.7, 23.98], [-4.47, 3.8, 24.89], [-2.19, 1.44, 46.24], [-3.61, 3.75, 46.95], [-4.75, 3.75, 44.53], [-0.04, 1.44, 44.48], [-1.75, 1.44, 42.24], [-3.35, 3.75, 42.23], [-4.79, 3.75, 39.99], [-0.08, 1.44, 39.99], [-1.75, 1.44, 37.75], [-3.35, 3.75, 37.75], [-4.79, 3.75, 35.51], [-0.08, 1.44, 35.51], [-1.75, 1.44, 33.27], [-3.35, 3.75, 33.27], [-4.82, 3.75, 31.06], [-0.11, 1.44, 30.99], [-1.76, 1.4, 28.69], [-3.34, 3.71, 28.85], [-5.1, 3.75, 26.88], [-0.22, 1.44, 26.34]], "largest_force_eV_per_A": 0.061}, "notes_on_the_results": {"warnings": ["r²SCAN inverts InGaSb₂'s bands, at least with spin–orbit coupling, so its shifts are those of its p and s levels at Γ, which were told apart once beforehand. Its edges are less sure for that."]}, "run_times": ["structure search with the learned potential PET-MAD and D3 (68 atoms): 173 s on 16 vCPUs (AMD EPYC).", "r²SCAN+rVV10 potentials and edges of a bulk crystal in our DFT code, 2 runs (4 to 6 atoms): 4 to 6 s each on 16 vCPUs (AMD EPYC).", "HSE06 band edges of a bulk crystal in our DFT code, 2 runs (4 to 6 atoms): 6 to 16 s each on 16 vCPUs (AMD EPYC, Intel Xeon).", "r²SCAN+rVV10 relaxation of a slab in our DFT code, 5 runs (20 to 68 atoms): 27 to 1,257 s each on 16 vCPUs (AMD EPYC).", "r²SCAN+rVV10 single point of a slab in our DFT code, 5 runs (20 to 68 atoms): 22 to 231 s each on 16 vCPUs (AMD EPYC)."]}